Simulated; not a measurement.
{"formula": "Ra4AsBr4", "space_group": "C2/m", "property": "Bader charges", "method": {"name": "r²SCAN+rVV10, with Bader's analysis of the density", "program": "our DFT code", "known_error": "In our tests on over 100 crystals, our DFT code's and VASP's mean charges of an element differed by 0.01 e in the median, and by about 0.3 e at most, in perchlorates, where our DFT code's match a calculation with all the electrons."}, "notes": ["Sites are numbered by element in the order of the structure's list, and are given only where an element's atoms differ by 0.05 e or more.", "A Bader charge is not an oxidation state: in a salt it's usually smaller, and in an alloy it also counts how the atoms share the space.", "Our own script averages the atoms' charges, and gives any maximum of the density on a bond between two like atoms of a non-metal or metalloid to those atoms.", "Electrons between the atoms, as in an electride, count as an atom's unless the density has a maximum there.", "The values leave out spin–orbit coupling.", "The remaining notes are on the crystal's structure and ground state.", "Nearly all the compounds of Ra from which the hull is built are copies of like elements' compounds, so a missing competing phase is likelier than usual."], "structure": {"cell": {"a": 15.583, "b": 4.893, "c": 12.248, "beta": 121.72}, "sites": [["Ra", "4i", 0.2047, 0, 0.2891], ["Ra", "4i", 0.407, 0, 0.0918], ["As", "2a", 0, 0, 0], ["Br", "4i", 0.1875, 0, 0.7911], ["Br", "4i", 0.3852, 0, 0.6085]], "relaxed_in": "r²SCAN+rVV10", "starting_structure": "a guess, made by putting other elements into another crystal's structure, with its cell estimated from like compounds, by learned potentials and a fit to DFT's volumes"}, "values": {"mean_charges_e": {"Ra": 1.39, "As": -2.03, "Br": -0.88}, "charges_of_unlike_sites_e": {"Ra1": 1.44, "Ra2": 1.33, "Br1": -0.91, "Br2": -0.85}, "mean_basin_volumes_Å3": {"Ra": 35.5, "As": 49.2, "Br": 45.3}}, "ground_state": {"method": "r²SCAN+rVV10", "program": "our DFT code", "energy_above_hull_meV_per_atom": 92, "magnetic_order": "none"}, "notes_on_the_results": {"notes": ["The basins leave out 6% of the cell, where the density is under 0.001 electrons per bohr³."]}, "run_times": {"this_property": ["Our DFT code, r²SCAN+rVV10 single point with Bader charges (9 atoms, 240 k-points): 20 s on 16 vCPUs (Intel Xeon)."]}}